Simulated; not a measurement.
{"series": "Wet etching by HF₂⁻ with NH₄⁺, with 3 further water molecules: Si–H, with OH or F on the centre", "what_changes": "the number of F groups on the centre", "about": "These values are gathered from the members' own records, and the series may have further members that aren't given here. A pair of members is compared in the methods that have both. The methods disagree on it if two put it in opposite orders, each by more than any stated margin, and it's otherwise too close to tell if one is within that margin. Signs are counted likewise. A percentage is null where the mean size is within the margin. Agreement between methods doesn't show that they're right.", "quantities": [{"quantity": "the free-energy barrier at 25 °C, in kJ/mol, as the largest rise from the separate reactants, their complex or an intermediate", "methods_and_checks": ["Each cluster is a free molecule, whose name gives the bond that breaks after a dash, or as atoms 1 and 2 of its SMILES, and one step's rate isn't a film's etch rate. The functionals' values are def2-TZVPD single points by PySCF 2.15.1, in SMD water unless another continuum is named, on B3LYP-D4's structures, which a learned potential proposed, and with B3LYP-D4's vibrations. Any CCSD(T) is Psi4 1.11's DLPNO, with MP2's correction to the basis limit and ωB97M-V's solvation. The separate reactants are the cluster alone, and the etchant with its waters, each at 1 mol/L but for water, which is pure. Every method's barrier is along the path whose top is the lowest found by ωB97M-V, though it may start from a minimum beside that path, and every method's highest free energy is on that same path, which needn't be the lowest by the other methods. These calculations missed their check against measurements. ωB97M-V's barriers are 13 kJ/mol (17%) off on average for molecules in water, and order 49 of 53 clearly different pairs rightly, but its differences are about as far off as the measured ones are large. Against films' etch rates it's 27 kJ/mol (30%) off for Si, Ge and their compounds, and 44 (54%) too low for metals' oxides. It orders only 24 of 35 clear pairs of films rightly, and wrongly makes nitride faster than silica in dilute HF, and Ge slower than Si in H₂O₂.", "The etchant's parts start together, and the cost of bringing them together from a dilute bath is left out."], "members": [{"member": "Si(OH)₃–H", "note": "Associative. Its zero leaves out the coming together of HF₂⁻ and NH₄⁺ from a dilute bath, whose free energy is +11 kJ/mol by ωB97M-V at 1 mol/L, from three waters round each.", "ωB97M-V": 60.9, "PBE0-D3(BJ)": 56.7, "r²SCAN-D4": 48.4, "LC-ωPBE-D3(BJ)": 67.7, "CCSD(T)": 65.8, "ωB97M-V in C-PCM": 60.9}, {"member": "SiF₃–H", "note": "Associative. Its zero leaves out the coming together of HF₂⁻ and NH₄⁺ from a dilute bath, whose free energy is +11 kJ/mol by ωB97M-V at 1 mol/L, from three waters round each. Its record lists a doubt.", "ωB97M-V": 31.7, "PBE0-D3(BJ)": 33.8, "r²SCAN-D4": 29.2, "LC-ωPBE-D3(BJ)": 33.1, "CCSD(T)": 37.0, "ωB97M-V in C-PCM": 36.6}], "agreement": {"margin": 4.0, "all methods": {"on_each_member's_sign": {"agree": 2, "disagree": 0}, "on_each_pair's_order": {"agree": 1, "disagree": 0}}, "PBE0-D3(BJ) against ωB97M-V": {"on_each_member's_sign": {"agree": 2, "disagree": 0}, "on_each_pair's_order": {"agree": 1, "disagree": 0}, "mean_difference": -1.05, "mean_absolute_difference_as_percent_of_the_mean_size": 6.8, "mean_absolute_difference_in_changes_between_members_as_percent_of_their_mean_size": 21.6}, "r²SCAN-D4 against ωB97M-V": {"on_each_member's_sign": {"agree": 2, "disagree": 0}, "on_each_pair's_order": {"agree": 1, "disagree": 0}, "mean_difference": -7.5, "mean_absolute_difference_as_percent_of_the_mean_size": 16.2, "mean_absolute_difference_in_changes_between_members_as_percent_of_their_mean_size": 34.2}, "LC-ωPBE-D3(BJ) against ωB97M-V": {"on_each_member's_sign": {"agree": 2, "disagree": 0}, "on_each_pair's_order": {"agree": 1, "disagree": 0}, "mean_difference": 4.1, "mean_absolute_difference_as_percent_of_the_mean_size": 8.9, "mean_absolute_difference_in_changes_between_members_as_percent_of_their_mean_size": 18.5}, "CCSD(T) against ωB97M-V": {"on_each_member's_sign": {"agree": 2, "disagree": 0}, "on_each_pair's_order": {"agree": 1, "disagree": 0}, "mean_difference": 5.1, "mean_absolute_difference_as_percent_of_the_mean_size": 11.0, "mean_absolute_difference_in_changes_between_members_as_percent_of_their_mean_size": 1.4}, "ωB97M-V in C-PCM against ωB97M-V": {"on_each_member's_sign": {"agree": 2, "disagree": 0}, "on_each_pair's_order": {"agree": 1, "disagree": 0}, "mean_difference": 2.45, "mean_absolute_difference_as_percent_of_the_mean_size": 5.3, "mean_absolute_difference_in_changes_between_members_as_percent_of_their_mean_size": 16.8}}}, {"quantity": "the path's highest free energy above the separate reactants at 25 °C, in kJ/mol", "methods_and_checks": ["Each cluster is a free molecule, whose name gives the bond that breaks after a dash, or as atoms 1 and 2 of its SMILES, and one step's rate isn't a film's etch rate. The functionals' values are def2-TZVPD single points by PySCF 2.15.1, in SMD water unless another continuum is named, on B3LYP-D4's structures, which a learned potential proposed, and with B3LYP-D4's vibrations. Any CCSD(T) is Psi4 1.11's DLPNO, with MP2's correction to the basis limit and ωB97M-V's solvation. The separate reactants are the cluster alone, and the etchant with its waters, each at 1 mol/L but for water, which is pure. Every method's barrier is along the path whose top is the lowest found by ωB97M-V, though it may start from a minimum beside that path, and every method's highest free energy is on that same path, which needn't be the lowest by the other methods. These calculations missed their check against measurements. ωB97M-V's barriers are 13 kJ/mol (17%) off on average for molecules in water, and order 49 of 53 clearly different pairs rightly, but its differences are about as far off as the measured ones are large. Against films' etch rates it's 27 kJ/mol (30%) off for Si, Ge and their compounds, and 44 (54%) too low for metals' oxides. It orders only 24 of 35 clear pairs of films rightly, and wrongly makes nitride faster than silica in dilute HF, and Ge slower than Si in H₂O₂.", "The etchant's parts start together, and the cost of bringing them together from a dilute bath is left out."], "members": [{"member": "Si(OH)₃–H", "ωB97M-V": 60.9, "PBE0-D3(BJ)": 56.7, "r²SCAN-D4": 47.7, "LC-ωPBE-D3(BJ)": 67.7, "CCSD(T)": 65.8, "ωB97M-V in C-PCM": 60.9}, {"member": "SiF₃–H", "ωB97M-V": 31.7, "PBE0-D3(BJ)": 33.8, "r²SCAN-D4": 29.2, "LC-ωPBE-D3(BJ)": 33.1, "CCSD(T)": 37.0, "ωB97M-V in C-PCM": 36.6}], "agreement": {"margin": 4.0, "all methods": {"on_each_member's_sign": {"agree": 2, "disagree": 0}, "on_each_pair's_order": {"agree": 1, "disagree": 0}}, "PBE0-D3(BJ) against ωB97M-V": {"on_each_member's_sign": {"agree": 2, "disagree": 0}, "on_each_pair's_order": {"agree": 1, "disagree": 0}, "mean_difference": -1.05, "mean_absolute_difference_as_percent_of_the_mean_size": 6.8, "mean_absolute_difference_in_changes_between_members_as_percent_of_their_mean_size": 21.6}, "r²SCAN-D4 against ωB97M-V": {"on_each_member's_sign": {"agree": 2, "disagree": 0}, "on_each_pair's_order": {"agree": 1, "disagree": 0}, "mean_difference": -7.85, "mean_absolute_difference_as_percent_of_the_mean_size": 17.0, "mean_absolute_difference_in_changes_between_members_as_percent_of_their_mean_size": 36.6}, "LC-ωPBE-D3(BJ) against ωB97M-V": {"on_each_member's_sign": {"agree": 2, "disagree": 0}, "on_each_pair's_order": {"agree": 1, "disagree": 0}, "mean_difference": 4.1, "mean_absolute_difference_as_percent_of_the_mean_size": 8.9, "mean_absolute_difference_in_changes_between_members_as_percent_of_their_mean_size": 18.5}, "CCSD(T) against ωB97M-V": {"on_each_member's_sign": {"agree": 2, "disagree": 0}, "on_each_pair's_order": {"agree": 1, "disagree": 0}, "mean_difference": 5.1, "mean_absolute_difference_as_percent_of_the_mean_size": 11.0, "mean_absolute_difference_in_changes_between_members_as_percent_of_their_mean_size": 1.4}, "ωB97M-V in C-PCM against ωB97M-V": {"on_each_member's_sign": {"agree": 2, "disagree": 0}, "on_each_pair's_order": {"agree": 1, "disagree": 0}, "mean_difference": 2.45, "mean_absolute_difference_as_percent_of_the_mean_size": 5.3, "mean_absolute_difference_in_changes_between_members_as_percent_of_their_mean_size": 16.8}}}]}